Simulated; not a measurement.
{"formula": "Sn2As2Se5", "space_group": "P-3m1", "property": "effective masses", "method": {"name": "r²SCAN+rVV10 without spin–orbit coupling or phonons, as the bare bands' conductivity masses, averaged over each edge's carriers at 300 K", "program": "The DFT code and BoltzTraP2 26.3.1", "known_error": "In our tests against HSE06 with spin–orbit coupling, r²SCAN's mean masses were 8% off for the electrons of 12 semiconductors and 13% off for the holes of nine, which were mostly too light."}, "notes": ["A carrier's mass is the harmonic mean over directions.", "The distance to the next band is the least at one k-point, among the states within 0.1 eV of the edge.", "Spin–orbit coupling on its heavy atoms can change the masses markedly.", "Coordinates of k are in the reciprocal axes of the conventional cell."], "caution": "The crystal's structure or ground state is in some doubt; see the notes after the results.", "structure": {"cell": {"a": 3.957, "c": 16.295}, "sites": [["Sn", "2d", "1/3", "2/3", 0.115], ["As", "2c", 0, 0, 0.3322], ["Se", "1a", 0, 0, 0], ["Se", "2d", "1/3", "2/3", 0.4144], ["Se", "2d", "1/3", "2/3", 0.7742]], "relaxed_in": "r²SCAN+rVV10", "starting_structure": "a guess, made by putting other elements into a structure that a learned potential had relaxed, and scaling its cell"}, "values": {"electron_mass_mₑ": 0.27, "electron_masses_by_direction_mₑ": {"in the ab plane": 0.2, "along c": 0.95}, "electron_density_of_states_mass_mₑ": 0.37, "effective_density_of_conduction_states_at_300_K_per_cm3": 5.7e+18, "conduction_bottom_at": "Γ", "distance_to_the_next_conduction_band_eV": 0.39, "hole_mass_mₑ": 0.19, "hole_masses_by_direction_mₑ": {"in the ab plane": 0.14, "along c": 0.95}, "hole_density_of_states_mass_mₑ": 0.91, "effective_density_of_valence_states_at_300_K_per_cm3": 2.2e+19, "valence_top_at": "near k = (0.06, 0.06, 0)", "distance_to_the_next_valence_band_eV": 0.63}, "ground_state": {"method": "r²SCAN+rVV10", "program": "dft", "energy_above_hull_meV_per_atom": 101, "magnetic_order": "none"}, "notes_on_the_results": {"notes": ["The remaining notes are on the crystal's structure and ground state.", "In r²SCAN+rVV10, a gap as narrow as this crystal's is often half the real one, or less."]}, "run_times": {"this_property": ["r²SCAN+rVV10 single point with band energies (9 atoms, 144 k-points, bands at 38 k-points): 15 s on 4 vCPUs (AMD EPYC).", "r²SCAN+rVV10 single point with band energies, 5 runs (9 atoms, 144 k-points): from 11 s (bands at 203 k-points) to 20 s (bands at 320 k-points) on 16 vCPUs (AMD EPYC), summing to 79 s.", "BoltzTraP2, band interpolation and Boltzmann transport (9 atoms, 3 bands, 628 irreducible k-points): 33 s on 4 vCPUs (AMD EPYC).", "Together these used 24 vCPU-minutes."]}}